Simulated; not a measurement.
{"formula": "NaBa3OsO6", "space_group": "R-3c", "property": "effective masses", "method": {"name": "r²SCAN without spin–orbit coupling or phonons, as the bare bands' conductivity masses, averaged over each edge's carriers at 300 K", "program": "The DFT code and BoltzTraP2 26.3.1"}, "notes": ["A carrier's mass is the harmonic mean over directions.", "The distance to the next band is the least at one k-point, among the states within 0.1 eV of the edge.", "Spin–orbit coupling on its heavy atoms can change the masses markedly.", "The moments are held in their order, which a real crystal may have lost at 300 K. Another order, even of nearly the same energy, can halve or double a heavy mass.", "Coordinates of k are in the reciprocal axes of the conventional cell.", "The remaining notes are on the crystal's structure and ground state.", "With spin–orbit coupling a gap in r²SCAN is usually too narrow, so it needn't be nearer the real one than the gap without.", "The magnetic orders were compared without spin–orbit coupling, which is strong on Os, and can change which is lowest.", "r²SCAN can choose the wrong magnetic order, or give one to a crystal that really has none."], "caution": "Some of these results are doubtful; see the notes after them.", "values": {"electron_mass_mₑ": 7.2, "electron_masses_by_direction_mₑ": {"in the ab plane": 7.0, "along c": 7.8}, "electron_density_of_states_mass_mₑ": 11, "effective_density_of_conduction_states_at_300_K_per_cm3": 9.4e+20, "conduction_bottom_at": "zone-boundary point k = (0.5, 0, 0.5)", "distance_to_the_next_conduction_band_of_its_spin_eV": 0.0, "hole_mass_mₑ": 15, "hole_masses_by_direction_mₑ": {"in the ab plane": 16, "along c": 14}, "hole_density_of_states_mass_mₑ": 19, "effective_density_of_valence_states_at_300_K_per_cm3": 2.1e+21, "valence_top_at": "zone-boundary point k = (0, 1, 0.5)", "distance_to_the_next_valence_band_of_its_spin_eV": 0.0}, "structure": {"cell": {"a": 10.168, "c": 11.9}, "sites": [["Na", "6a", 0, 0, 0.25], ["Ba", "18e", 0.355, 0, 0.25], ["Os", "6b", 0, 0, 0], ["O", "36f", 0.0171, 0.1663, 0.4014]], "relaxed_in": "r²SCAN", "starting_structure": "a guess, made by putting other elements into another crystal's structure, and relaxing or resizing it with learned potentials"}, "ground_state": {"method": "r²SCAN", "program": "dft", "energy_above_hull_meV_per_atom": 0, "magnetic_order": "antiferromagnetic"}, "notes_on_the_results": {"notes": ["Two bands of one spin meet at the valence top, to within 5 meV.", "The gap of these bands, 1.55 eV, is well under HSE06's, 2.77, so their edges may be other states than the real ones, or have other shapes.", "The remaining notes are on the crystal's structure and ground state.", "Without a U, the gap in r²SCAN of a compound with moments on an open d shell can be several times too narrow."], "on_the_method": {"known_error": "We have no test on magnets or on bands as narrow as its electrons' and holes', whose masses depend strongly on the functional, and whose real carriers often hop as small polarons."}}, "run_times": {"this_property": ["r²SCAN single point with band energies, 6 runs (22 atoms, 112 k-points, spin-polarised): from 8 s (bands at 17 k-points) to 2.0 min (bands at 320 k-points) on 16 vCPUs, summing to 4.3 min.", "BoltzTraP2, band interpolation and Boltzmann transport (22 atoms, 12 bands, 252 irreducible k-points): 5 s on 4 vCPUs (AMD EPYC).", "Together these used 70 vCPU-minutes."]}}